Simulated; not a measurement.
{"material": "Fm-3m NaBr(100) on P-4m2 CdZnTe₂(001) [zincblende (100)]", "family": "junctions of semiconductors and insulators", "design": {"substrate": "CdZnTe2", "film": "NaBr", "fit": 1}, "method": "One abrupt interface between two stoichiometric slabs in vacuum, at 0 K, with the film strained to the substrate. Indices are on the axes of each space group's standard setting. Each crystal was relaxed beforehand in r²SCAN+rVV10 in VASP. The learned potential PET-MAD ranked its faces and endings, and with D3 chose the arrangement, and but for magnetic metals and some other magnets set the film's thinning and inner displacements and each slab's far face, which DFT holds as they are. r²SCAN+rVV10 in our DFT code (PAW, 480 eV, dipole correction) relaxed up to 6 Å on each side of the interface, and the same atoms of each slab alone, for up to three pairs of endings. The values are those of the pair with the highest work of separation less the cost of its two cuts, which is the potential's less what the bare slabs gain in DFT. Band edges are those of the unstrained bulk crystals in HSE06, plus any spin–orbit shift from r²SCAN in VASP, lined up by the atoms' potentials in each slab's middle, and followed to the interface along any field there.", "check_against_measurements": {"summary": "The valence offsets were compared with published measurements on 103 pairs, whatever face was measured, and the conduction offsets on 40, many of them derived from measured gaps. They were 0.91 and 0.93 eV off (root mean square). Half of the valence offsets were within 0.38 eV, but 19 missed by over 1 eV, and the worst by 3.9 eV. Sorted afterwards, those with a face that is said to be made neutral by a partly filled plane, or with a warning of a field, did no better than predicting no change, and those with a gap of over 6 eV were about 1.2 eV off. The work and the dipole are unchecked. About a fifth of the library was added after this comparison: most of its magnets, ordered alloys and semimetals, every crystal of over 24 atoms, and those with Pr, Nd or a noble gas.", "properties": {"valence offset": {"bar": "missed, with a mean error in a change of 0.92 eV, against a bar of 0.35 and 1.76 for predicting no change", "least_change_taken_as_resolved": "0.95 eV"}, "conduction offset": {"bar": "missed, with a mean error in a change of 0.70 eV, against a bar of 0.35 and 1.42 for predicting no change", "least_change_taken_as_resolved": "0.95 eV"}}}, "warnings": ["Under this face, CdZnTe₂'s ordered cell has planes with unlike shares of Cd and Zn, where a random alloy's are alike. So its bare levels and the values belong to this ordering and ending, and needn't be the alloy's.", "CdZnTe₂ is a small ordered cell, which stands for a crystal whose mixed atoms are usually disordered. Its gap and band edges may differ from a random one's by a few tenths of an eV.", "Nothing tests how far the two crystals would react in time, or whether this interface could be grown. Other faces, endings or oxygen contents can give very different values."], "caution": "Some of these results are doubtful; see the notes after them.", "substrate": {"formula": "CdZnTe2", "space_group": "P-4m2", "lattice_lengths_A": [4.431, 4.431, 6.381], "face": "(001)", "cells_in_the_ending": 2, "outer_planes_before_relaxing": "Zn, Te₂ at 1.5 Å", "on_the_relaxed_bare_face": "each element's outermost atom lies at a depth of 0.0 Å for Zn, 0.0 Å for Te and 1.8 Å for Cd", "hse06_gap_eV": 1.53, "r2scan_rvv10_gap_without_spin_orbit_coupling_eV": 1.36, "spin_orbit_coupling_included": true, "bare_ionisation_energy_eV": 5.2, "bare_electron_affinity_eV": 3.67}, "film": {"formula": "NaBr", "space_group": "Fm-3m", "lattice_lengths_A": [5.89, 5.89, 5.89], "face": "(100)", "cells_in_the_ending": 1, "outer_planes_before_relaxing": "NaBr, NaBr at 2.9 Å", "on_the_relaxed_bare_face": "each element's outermost atom lies at a depth of 0.0 Å for Br and 0.2 Å for Na", "note": "The lattice lengths are the unstrained crystal's, and the bare levels the strained film's.", "hse06_gap_eV": 5.34, "r2scan_rvv10_gap_without_spin_orbit_coupling_eV": 5.01, "spin_orbit_coupling_included": true, "bare_ionisation_energy_eV": 7.02, "bare_electron_affinity_eV": 1.68}, "fit": "5 cells of NaBr(100) on 4 of CdZnTe₂(001), with [031] along [010], in 78.5 Å² and 134 atoms; the film is strained by −4.9% and −4.9% in the plane and +1.9% along its normal", "values": {"valence_offset_eV": -2.81, "conduction_offset_eV": 1.0, "work_of_separation_J_per_m2": 0.23, "shortest_distance_across_A": 2.76, "interface_dipole_eV": -0.98, "alignment": "straddling (type I), with the lower conduction edge in CdZnTe₂ and the higher valence edge in CdZnTe₂"}, "standard_errors": {}, "definitions": {"valence_offset_eV": "The film's valence edge less the substrate's.", "conduction_offset_eV": "The film's conduction edge less the substrate's.", "work_of_separation_J_per_m2": "The energy to part the interface into two relaxed slabs, with the film still strained.", "shortest_distance_across_A": "The shortest distance between an atom of the substrate and one of the film.", "interface_dipole_eV": "How far joining raises the film's levels against the substrate's, from where a common vacuum level puts them."}, "search": ["the learned potential PET-MAD, with D3's dispersion, relaxed 32 placings, and has a work of separation of 0.29 J/m² for this one", "CdZnTe₂(001) is made neutral by a partly filled outer plane, and ends, before relaxing and in 2 cells of its face, in Zn, Te₂ at 1.5 Å", "NaBr ends, before relaxing and in one cell of its face, in NaBr, NaBr at 2.9 Å", "CdZnTe₂'s indices are on its ordered cell's axes, and its (001) is the (100) face of its parent zincblende"], "other_endings": [], "bonding": "shortest distance across 2.76 Å (Br–Zn, the film's atom first); contacts within 1.17 times their covalent radii and 0.7 Å of both atoms' shortest: Br–Zn 2.5 per nm² at 2.76 Å, Na–Te 2.5 per nm² at 3.31 Å", "structure": {"cell_A": [[0.0, 8.861, 0.0], [-8.861, 0.0, 0.0], [0.0, 0.0, 57.6]], "symbols": "Zn Te Te Cd Cd Te Te Zn Zn Te Te Cd Cd Te Te Zn Zn Te Te Cd Cd Te Te Zn Zn Te Te Cd Cd Te Te Zn Zn Te Te Cd Cd Te Te Zn Zn Te Te Cd Cd Te Te Zn Zn Te Te Cd Cd Te Te Zn Zn Te Te Cd Cd Te Te Zn Na Br Na Br Na Br Na Br Na Br Na Br Na Br Na Br Na Br Na Br Na Br Na Br Na Br Na Br Na Br Na Br Na Br Na Br Na Br Na Br Na Br Na Br Na Br Na Br Na Br Na Br Na Br Na Br Na Br Na Br Na Br Na Br Na Br Na Br Na Br", "substrate_atoms": 64, "positions_from_the_learned_potential_A": [[-6.64, 2.22, 6.62], [-6.64, 4.67, 6.62], [-2.21, 4.21, 6.62], [-8.85, 8.86, 8.4], [-8.85, 4.43, 8.4], [-0.01, 6.64, 10.15], [-8.85, 2.21, 10.14], [-6.65, 2.22, 11.6], [-6.65, 6.65, 11.6], [-6.65, 4.43, 13.06], [-2.22, 4.43, 13.06], [0.0, 0.0, 14.79], [0.0, 4.43, 14.79], [0.0, 6.65, 16.51], [0.0, 2.22, 16.51], [-6.65, 2.22, 17.98], [-6.65, 6.65, 17.98], [-6.65, 4.43, 19.44], [-2.22, 4.43, 19.44], [0.0, 0.0, 21.17], [0.0, 4.43, 21.17], [0.0, 6.65, 22.89], [0.0, 2.22, 22.89], [-6.65, 2.22, 24.36], [-6.65, 6.65, 24.36], [-6.66, 4.43, 25.81], [-2.2, 4.42, 25.81], [-8.86, 8.85, 27.56], [-8.86, 4.42, 27.61], [-0.03, 6.66, 29.34], [-8.84, 2.18, 29.34], [-6.45, 6.92, 29.78], [-2.21, 6.65, 6.62], [-2.21, 0.24, 6.62], [-6.64, 8.64, 6.62], [-4.42, 4.43, 8.4], [-4.42, 8.86, 8.4], [-4.44, 2.21, 10.15], [-4.42, 6.64, 10.14], [-2.22, 6.65, 11.6], [-2.22, 2.22, 11.6], [-2.22, 0.0, 13.06], [-6.65, 0.0, 13.06], [-4.43, 4.43, 14.79], [-4.43, 0.0, 14.79], [-4.43, 2.22, 16.51], [-4.43, 6.65, 16.51], [-2.22, 6.65, 17.98], [-2.22, 2.22, 17.98], [-2.22, 0.0, 19.44], [-6.65, 0.0, 19.44], [-4.43, 4.43, 21.17], [-4.43, 0.0, 21.17], [-4.43, 2.22, 22.89], [-4.43, 6.65, 22.89], [-2.22, 6.65, 24.36], [-2.22, 2.22, 24.36], [-2.2, 0.0, 25.79], [-6.66, 8.85, 25.79], [-4.43, 4.42, 27.54], [-4.42, 8.85, 27.5], [-4.85, 2.2, 29.24], [-4.02, 6.65, 29.24], [-2.43, 1.92, 29.79], [-0.01, 8.86, 50.81], [-6.21, 7.97, 50.98], [-6.21, 7.97, 47.92], [-0.01, 8.86, 47.87], [-0.01, 8.86, 44.89], [-6.22, 7.97, 44.89], [-6.22, 7.97, 41.89], [-0.01, 8.86, 41.89], [-0.01, 8.86, 38.89], [-6.22, 7.97, 38.89], [-6.21, 8.0, 36.01], [-0.01, 8.86, 35.84], [-0.01, 0.0, 32.86], [-6.27, 7.93, 32.27], [-5.32, 1.77, 50.81], [-2.66, 0.88, 50.98], [-2.66, 0.89, 47.92], [-5.32, 1.77, 47.87], [-5.33, 1.77, 44.89], [-2.67, 0.89, 44.89], [-2.67, 0.89, 41.89], [-5.33, 1.77, 41.89], [-5.33, 1.77, 38.89], [-2.67, 0.89, 38.89], [-2.67, 0.86, 36.0], [-5.29, 1.75, 35.72], [-5.39, 1.82, 32.47], [-2.62, 0.93, 32.28], [-7.1, 5.31, 50.81], [-4.44, 4.43, 50.98], [-4.44, 4.43, 47.92], [-7.1, 5.32, 47.87], [-7.1, 5.32, 44.89], [-4.45, 4.43, 44.89], [-4.45, 4.43, 41.89], [-7.1, 5.32, 41.89], [-7.1, 5.32, 38.89], [-4.45, 4.43, 38.89], [-4.45, 4.43, 35.84], [-7.1, 5.35, 35.94], [-7.12, 5.29, 33.05], [-4.45, 4.43, 32.83], [-3.55, 7.09, 50.81], [-0.89, 6.2, 50.98], [-0.89, 6.2, 47.92], [-3.55, 7.09, 47.87], [-3.56, 7.09, 44.89], [-0.9, 6.2, 44.89], [-0.9, 6.2, 41.89], [-3.56, 7.09, 41.89], [-3.56, 7.09, 38.89], [-0.9, 6.2, 38.89], [-0.94, 6.2, 35.95], [-3.6, 7.12, 35.7], [-3.5, 7.04, 32.48], [-0.9, 6.21, 33.06], [-1.78, 3.54, 50.81], [-7.98, 2.65, 50.98], [-7.98, 2.66, 47.92], [-1.78, 3.54, 47.87], [-1.79, 3.54, 44.89], [-7.99, 2.66, 44.89], [-7.99, 2.66, 41.89], [-1.79, 3.54, 41.89], [-1.79, 3.54, 38.89], [-7.99, 2.66, 38.89], [-7.95, 2.66, 35.95], [-1.79, 3.51, 35.94], [-1.77, 3.58, 33.07], [-7.99, 2.65, 33.06]], "relaxed_positions_A": [[-6.64, 2.22, 6.62], [-6.64, 4.67, 6.62], [-2.21, 4.21, 6.62], [-8.85, 8.86, 8.4], [-8.85, 4.43, 8.4], [-0.01, 6.64, 10.15], [-8.85, 2.21, 10.14], [-6.65, 2.22, 11.6], [-6.65, 6.65, 11.6], [-6.65, 4.43, 13.06], [-2.22, 4.43, 13.06], [0.0, 0.0, 14.79], [0.0, 4.43, 14.79], [0.0, 6.65, 16.51], [0.0, 2.22, 16.51], [-6.65, 2.22, 17.98], [-6.65, 6.65, 17.98], [-6.65, 4.43, 19.44], [-2.22, 4.43, 19.44], [0.0, 0.0, 21.17], [0.0, 4.43, 21.17], [0.0, 6.65, 22.89], [0.0, 2.22, 22.89], [-6.65, 2.22, 24.36], [-6.65, 6.65, 24.36], [-6.67, 4.44, 25.82], [-2.19, 4.42, 25.82], [-8.86, 8.86, 27.55], [-8.86, 4.42, 27.6], [-0.05, 6.67, 29.35], [-8.81, 2.18, 29.35], [-6.46, 6.92, 29.79], [-2.21, 6.65, 6.62], [-2.21, 0.24, 6.62], [-6.64, 8.64, 6.62], [-4.42, 4.43, 8.4], [-4.42, 8.86, 8.4], [-4.44, 2.21, 10.15], [-4.42, 6.64, 10.14], [-2.22, 6.65, 11.6], [-2.22, 2.22, 11.6], [-2.22, 0.0, 13.06], [-6.65, 0.0, 13.06], [-4.43, 4.43, 14.79], [-4.43, 0.0, 14.79], [-4.43, 2.22, 16.51], [-4.43, 6.65, 16.51], [-2.22, 6.65, 17.98], [-2.22, 2.22, 17.98], [-2.22, 0.0, 19.44], [-6.65, 0.0, 19.44], [-4.43, 4.43, 21.17], [-4.43, 0.0, 21.17], [-4.43, 2.22, 22.89], [-4.43, 6.65, 22.89], [-2.22, 6.65, 24.36], [-2.22, 2.22, 24.36], [-2.2, 0.01, 25.8], [-6.66, 8.85, 25.81], [-4.43, 4.43, 27.52], [-4.43, 8.86, 27.5], [-4.83, 2.21, 29.24], [-4.04, 6.65, 29.25], [-2.4, 1.93, 29.79], [-0.01, 8.86, 50.83], [-6.21, 7.97, 51.0], [-6.21, 7.98, 47.93], [-0.01, 8.86, 47.89], [-0.01, 8.86, 44.91], [-6.22, 7.98, 44.91], [-6.22, 7.98, 41.91], [-0.01, 8.86, 41.91], [-0.01, 8.86, 38.91], [-6.22, 7.98, 38.91], [-6.22, 8.0, 35.94], [-0.01, 8.86, 35.86], [-0.01, 0.0, 32.77], [-6.25, 7.93, 32.35], [-5.32, 1.77, 50.83], [-2.66, 0.88, 51.0], [-2.66, 0.89, 47.93], [-5.32, 1.77, 47.89], [-5.33, 1.77, 44.91], [-2.67, 0.89, 44.91], [-2.67, 0.89, 41.91], [-5.33, 1.77, 41.91], [-5.33, 1.77, 38.91], [-2.67, 0.89, 38.91], [-2.67, 0.87, 35.94], [-5.3, 1.75, 35.79], [-5.38, 1.82, 32.48], [-2.64, 0.93, 32.35], [-7.09, 5.32, 50.83], [-4.44, 4.43, 51.0], [-4.43, 4.43, 47.93], [-7.09, 5.32, 47.89], [-7.1, 5.32, 44.91], [-4.44, 4.43, 44.91], [-4.44, 4.43, 41.91], [-7.1, 5.32, 41.91], [-7.1, 5.32, 38.91], [-4.44, 4.43, 38.91], [-4.44, 4.43, 35.84], [-7.1, 5.35, 35.95], [-7.13, 5.28, 33.04], [-4.44, 4.43, 32.88], [-3.55, 7.09, 50.83], [-0.89, 6.2, 51.0], [-0.89, 6.2, 47.93], [-3.55, 7.09, 47.89], [-3.56, 7.09, 44.91], [-0.9, 6.2, 44.91], [-0.9, 6.2, 41.91], [-3.56, 7.09, 41.91], [-3.56, 7.09, 38.91], [-0.9, 6.2, 38.91], [-0.93, 6.21, 35.96], [-3.59, 7.11, 35.79], [-3.51, 7.04, 32.49], [-0.9, 6.22, 33.08], [-1.78, 3.54, 50.83], [-7.98, 2.66, 51.0], [-7.98, 2.66, 47.93], [-1.78, 3.55, 47.89], [-1.79, 3.55, 44.91], [-7.99, 2.66, 44.91], [-7.99, 2.66, 41.91], [-1.79, 3.55, 41.91], [-1.79, 3.55, 38.91], [-7.99, 2.66, 38.91], [-7.95, 2.66, 35.96], [-1.79, 3.52, 35.96], [-1.76, 3.58, 33.05], [-7.99, 2.64, 33.09]], "largest_force_eV_per_A": 0.044}, "notes_on_the_results": {"known_limit": "Our DFT code often warns that a k-mesh, which is shifted off Γ, lacks the crystal's symmetry. For 107 bulk crystals with that warning, the HSE06 gaps were within 0.1 eV of VASP's. Its effect on the slabs is untested. ", "warnings": ["CdZnTe₂'s bare levels, and so the dipole, are those of its partly filled plane, and may be far from a real surface's. So may the line-up, where the crystals hardly bond.", "Alone, the slab of CdZnTe₂ has rearranged, moving an atom of Zn by 1.4 Å, much as in the joined cell. Its bare levels are that slab's, and the work is measured against it."]}, "run_times": ["structure search with the learned potential PET-MAD and D3 (134 atoms): 185 s on 16 vCPUs (AMD EPYC).", "r²SCAN+rVV10 potentials and edges of a bulk crystal in our DFT code, 2 runs (2 to 4 atoms): 4 to 5 s each on 16 vCPUs (AMD EPYC).", "HSE06 band edges of a bulk crystal in our DFT code, 2 runs (2 to 4 atoms): 5 to 8 s each on 16 vCPUs (AMD EPYC).", "r²SCAN+rVV10 relaxation of a slab in our DFT code, 3 runs (64 to 134 atoms): 21 to 325 s each on 16 vCPUs (AMD EPYC).", "r²SCAN+rVV10 single point of a slab in our DFT code, 3 runs (64 to 134 atoms): 58 to 295 s each on 16 vCPUs (AMD EPYC)."]}